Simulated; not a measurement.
{"reaction": "Al(CH3)3 + Si(OOH)(OSiH3)3 → Al(OOSi(OSiH3)3)(CH3)2 + CH4", "site": "Si(OOH)(OSiH3)3 stands for a hydroperoxide. The surface is silica.", "what": "Exchange. It breaks Al–C and H–O, and makes Al–O and H–C.", "about": "In area-selective deposition, unwanted growth often starts at a few sites or flaws of the surface that should stay bare. This is one first reaction at such a site, of a precursor, a fragment of one, an inhibitor, a co-reactant or a by-product. The second reactant is a small molecule that stands for one site of a surface, and its other groups only cap the bonds that would go on into the solid. It's free in the gas, so it lacks the solid's stiffness, crowding and neighbouring sites, and a cap that bends round and binds can set a value or a trend. Each molecule is taken as a monomer, though some dimerise, as many of Al's do. The entropies and rates are those of two free molecules, so they don't give a chance of sticking to a surface. The reaction was listed by rule, so the same pair may react faster in another way, and its molecules may never have been made. A complex may be held by a cap, and needn't be the lowest. Formulas show which atoms were joined at the start, and no multiple bonds.", "method": {"program": "PySCF 2.15.1, in Gaussian basis sets with density fitting. Elements beyond Kr have scalar-relativistic core potentials, and lighter ones no relativity.", "search": "The learned potential OrbMol-v2 searched each molecule's shapes, conformers and spins. It sought the path from random guesses with the bonds half made, and by drawing the free molecules together, and followed each saddle down on both sides. Isomers of one complex are taken to interconvert freely.", "structures": "The lowest few forms of each molecule and the lowest path's saddles were relaxed in ωB97X-D3(BJ), in def2-TZVP with def2-SVP on C and H. So were that path's intermediates, and the reactants' complex and the deepest one where the potential binds them by over 34 kJ/mol, in one whole spin. That functional also gave the harmonic vibrations (by finite differences), the dipoles, the Mayer bond orders and the Hirshfeld charges, whose free atoms are spherical, spin-restricted Hartree–Fock ones.", "energies": "Single points on those structures in def2-TZVPD, with no counterpoise correction. ωB97M-V is the main method, and each molecule has the spin that is lowest in it. Open shells are unrestricted, and so is a singlet saddle, pair's complex or molecule with a partly filled d shell, where ωB97X-D3(BJ) finds that lower. Those states were tested for stability only in that functional, from which the others start. The d⁰ molecules of Cr, Ru and Os were tested too, unless a doubt says otherwise, but are taken as open shells only where all four functionals prefer that by 8 kJ/mol or more, since exact exchange favours it. Other singlet molecules are restricted and untested. r²SCAN has no exact exchange, and usually puts barriers too low. Spin–orbit coupling is left out, but for the levels of free O, OH and halogen atoms, which are from separate first-order PBE0 runs in our DFT code.", "thermal_terms": "Ideal gases at 1 bar, of rigid rotors with unscaled harmonic vibrations, each in one conformer. The entropy of modes under about 100 cm⁻¹ is damped by Grimme's formula. All the methods share these terms.", "rates": "Transition-state theory from the free reactants over each saddle, with Eckart's tunnelling. That is in series with their meeting, as hard spheres 5 Å across, and with the products' parting, by detailed balance with such a meeting (or for a single product, with its falling apart at kT/h). They're forward rates, in the limit of high pressure, with any complex in a steady state. An error of 10 kJ/mol changes one eightfold at 300 °C. The shared entropies' error can be tenfold too, and isn't in the spread."}, "known_errors": ["Against measurements on small molecules, ωB97M-V missed three of our five marks. Its reaction enthalpies are off by 7 kJ/mol on average (8%) in 27 cases with no transition metal, which passed, and by 20 (24%) in 14 with one, which missed. Its 16 rates of abstraction are off threefold on average, which passed. Its 12 other rates are off twentyfold, and their changes between like cases by 106%, which missed. The worst are its only two of transition metals: Ti(NMe2)4 with NH3 is ten million times too slow, for no known reason, and Fe(CO)4 with H2, which changes spin, 20,000 times too fast. Its 20 activation energies are off by 7 kJ/mol (42%), which missed. In that order CCSD(T), which lacks that Ti case, is off by 6%, 16%, elevenfold, eightfold and 21%. Four more cases have no calculated rate. Nearly all the rates are of silanes and germanes, and none is of Mo, W, Ru, Rh or Ir, nor of an exchange between centres, a silylation, an addition to an oxo or a transfer of O.", "In 47 random cases with a rate, most of them small, a separate search from other random starts gave one over ten times higher in 1 (2%), by 300,000 times, and over ten times lower in 2.", "DFT refines only the potential's lowest saddle for a stage, unless that fails. ", "No site's model was checked against a measurement on a surface. So a small difference between two sites may be chance."], "molecules": {"Al(CH3)3": {"spin": "singlet", "reacting_bonds": ["Al–C 1.96 Å, order 1.05"], "dipole_D": 0.01, "symmetry_number": 6}, "Si(OOH)(OSiH3)3": {"spin": "singlet", "reacting_bonds": ["H–O 0.97 Å, order 0.96"], "dipole_D": 1.13, "symmetry_number": 1}, "Al(OOSi(OSiH3)3)(CH3)2": {"spin": "singlet", "reacting_bonds": ["Al–O 1.83 Å, order 0.77"], "charges_e": ["Al +0.51"], "dipole_D": 3.21, "symmetry_number": 1}, "CH4": {"spin": "singlet", "reacting_bonds": ["H–C 1.10 Å, order 1.00"], "dipole_D": 0.0, "symmetry_number": 12}}, "reaction_enthalpy_at_298_K_kJ_mol": {"ωB97M-V": -193.7, "PW6B95-D3(BJ)": -201.5, "PBE0-D3(BJ)": -187.7, "r²SCAN-D4": -198.0, "range": "13.8 kJ/mol, 7% of their mean size", "signs": "agree"}, "of_which_zero_point_kJ_mol": 3.2, "reaction_entropy_at_298_K_J_mol_K": -77.2, "ωB97M-V_reaction_free_energy_at_1_bar_kJ_mol": {"100 °C": -165.5, "200 °C": -158.6, "300 °C": -151.8, "400 °C": -145.0}, "paths": [{"whole_spin": "singlet", "tries": 224, "path": "The lowest found. A lower one may exist.", "stages": [{"saddle_between": "the reactants' complex and the products' complex, by descents on the potential, whose saddle is like this one", "imaginary_mode_cm-1": "1144i", "enthalpy_over_the_free_reactants_at_298_K_kJ_mol": {"ωB97M-V": -45.5, "PW6B95-D3(BJ)": -48.3, "PBE0-D3(BJ)": -51.9, "r²SCAN-D4": -62.8, "range": "17.3 kJ/mol, 33% of their mean size", "signs": "agree"}, "of_which_zero_point_kJ_mol": -1.0, "entropy_at_298_K_J_mol_K": -219.5, "parting": ["Al–C 2.13 Å, order 0.65", "H–O 1.26 Å, order 0.40"], "forming": ["Al–O 2.63 Å, order 0.05", "H–C 1.37 Å, order 0.50"], "other_bonds_between_the_two": ["Al–O 1.90 Å, order 0.57"], "charge_on_the_first_reactants_atoms_e": 0.07, "structure_Å": "Al 0.00 0.00 0.00; C 1.01 1.50 0.74; H 1.57 2.03 -0.04; H 0.36 2.23 1.25; H 1.76 1.16 1.48; C 0.74 -1.47 -1.04; H -0.04 -2.17 -1.37; H 1.49 -2.05 -0.47; H 1.25 -1.10 -1.95; C -1.20 -0.75 1.59; H -0.22 -1.23 1.80; H -1.34 0.05 2.33; H -1.92 -1.56 1.80; O -2.57 -0.10 -0.56; H -1.94 -0.48 0.47; O -1.44 0.74 -0.99; Si -2.17 2.26 -1.05; O -2.72 2.66 0.42; Si -4.02 2.20 1.32; H -5.13 1.78 0.44; H -3.64 1.10 2.24; H -4.43 3.38 2.12; O -0.99 3.24 -1.49; Si -0.16 4.58 -0.98; H -0.72 5.77 -1.67; H 1.26 4.41 -1.35; H -0.30 4.75 0.48; O -3.34 2.20 -2.15; Si -4.23 1.03 -2.90; H -4.96 1.71 -4.00; H -3.34 -0.01 -3.47; H -5.21 0.43 -1.97"}], "lowest_complexes_found": [{"what": "the reactants' complex", "enthalpy_over_the_free_reactants_at_298_K_kJ_mol": {"ωB97M-V": -77.8, "PW6B95-D3(BJ)": -79.6, "PBE0-D3(BJ)": -77.4, "r²SCAN-D4": -79.7, "range": "2.3 kJ/mol, 3% of their mean size", "signs": "agree"}, "entropy_at_298_K_J_mol_K": -200.9, "parting": ["Al–C 1.99 Å, order 0.97", "H–O 0.98 Å, order 0.90"], "forming": ["Al–O 2.83 Å, order 0.04", "H–C 2.09 Å, order 0.07"], "other_bonds_between_the_two": ["Al–O 2.03 Å, order 0.38"], "charge_on_the_first_reactants_atoms_e": -0.19}]}], "rates": {"°C": [100, 200, 300, 400], "log10_rate_constant_cm3_per_molecule_and_s": {"ωB97M-V": [-11.4, -12.5, -13.2, -13.6], "PW6B95-D3(BJ)": [-11.1, -12.2, -12.9, -13.4], "PBE0-D3(BJ)": [-10.6, -11.8, -12.6, -13.1], "r²SCAN-D4": [-9.6, -10.6, -11.6, -12.2], "range": [1.8, 1.9, 1.6, 1.4]}, "ωB97M-V_log10_chance_per_collision": [-1.9, -3.0, -3.7, -4.2], "ωB97M-V_limited_at_300_°C_by": "a saddle", "ωB97M-V_tunnelling_factor_at_the_highest_saddle": [1.0, 1.0, 1.0, 1.0]}, "doubts": ["Some of these results are doubtful; see the notes after them."], "notes_on_the_results": {"doubts": ["In the product the new group has bent back and binds the metal again (Al–O 1.97 Å, order 0.46), which lowers its enthalpy and entropy. A surface may not allow that, unless it's by a neighbouring group of the site itself.", "The highest saddle is also held by another of the model's groups (Al–O 1.90 Å, order 0.57). Unless that is a neighbouring group of the site itself, a surface may not offer it, so the saddle may lie too low.", "Its highest saddle lies below the free reactants in electronic energy, where transition-state theory overstates the rate. No barrier was sought on the way into the complex before it."]}, "run_times": ["search over shapes, conformers and spins, with the learned potential OrbMol-v2, 3 runs (5 to 19 atoms): 9 to 123 s each on 4 vCPUs (AMD EPYC, Intel Xeon).", "ωB97X-D3(BJ) relaxations and vibrations, and single points in four functionals, in PySCF, 2 runs (5 to 13 atoms): 15 to 320 s each on 4 vCPUs (AMD EPYC).", "ωB97X-D3(BJ) relaxations and vibrations, and single points in four functionals, in PySCF (19 atoms): 965 s on 16 vCPUs (AMD EPYC).", "search over shapes, conformers and spins, with the learned potential OrbMol-v2 (27 atoms): 147 s on 16 vCPUs (AMD EPYC).", "ωB97X-D3(BJ) relaxations and vibrations, and single points in four functionals, in PySCF (27 atoms): 2,987 s on 32 vCPUs (AMD EPYC).", "search for a reaction's path, with the learned potential OrbMol-v2, 2 runs (32 atoms): 742 to 744 s each on 16 vCPUs (Intel Xeon).", "ωB97X-D3(BJ) saddle search and vibrations, and single points in four functionals, in PySCF (32 atoms): 3,189 s on 32 vCPUs (AMD EPYC).", "ωB97X-D3(BJ) relaxation of a complex, its vibrations, and single points in four functionals, in PySCF (32 atoms): 3,830 s on 32 vCPUs (AMD EPYC)."]}